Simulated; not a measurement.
{"material": "P6₃/mmc MnTe(0001) on P-42₁m BaSe₃(100)", "family": "junctions of semiconductors and insulators", "design": {"substrate": "BaSe3", "film": "MnTe", "fit": 1}, "method": "One abrupt interface between two stoichiometric slabs in vacuum, at 0 K, with the film strained to the substrate. Indices are on the axes of each space group's standard setting. Each crystal was relaxed beforehand in r²SCAN+rVV10 in VASP. The learned potential PET-MAD ranked its faces and endings, and with D3 chose the arrangement, and but for magnetic metals and some other magnets set the film's thinning and inner displacements and each slab's far face, which DFT holds as they are. r²SCAN+rVV10 in our DFT code (PAW, 480 eV, dipole correction) relaxed up to 6 Å on each side of the interface, and the same atoms of each slab alone, for up to three pairs of endings. The values are those of the pair with the highest work of separation less the cost of its two cuts, which is the potential's less what the bare slabs gain in DFT. Band edges are those of the unstrained bulk crystals in HSE06, plus any spin–orbit shift from r²SCAN in VASP, lined up by the atoms' potentials in each slab's middle, and followed to the interface along any field there.", "check_against_measurements": {"summary": "The valence offsets were compared with published measurements on 103 pairs, whatever face was measured, and the conduction offsets on 40, many of them derived from measured gaps. They were 0.91 and 0.93 eV off (root mean square). Half of the valence offsets were within 0.38 eV, but 19 missed by over 1 eV, and the worst by 3.9 eV. Sorted afterwards, those with a face that is said to be made neutral by a partly filled plane, or with a warning of a field, did no better than predicting no change, and those with a gap of over 6 eV were about 1.2 eV off. The work and the dipole are unchecked. About a fifth of the library was added after this comparison: most of its magnets, ordered alloys and semimetals, every crystal of over 24 atoms, and those with Pr, Nd or a noble gas.", "properties": {"valence offset": {"bar": "missed, with a mean error in a change of 0.92 eV, against a bar of 0.35 and 1.76 for predicting no change", "least_change_taken_as_resolved": "0.95 eV"}, "conduction offset": {"bar": "missed, with a mean error in a change of 0.70 eV, against a bar of 0.35 and 1.42 for predicting no change", "least_change_taken_as_resolved": "0.95 eV"}}}, "warnings": ["HSE06 can miss a magnet's gap by over 1 eV. It makes those of iron(III)'s and chromium(III)'s oxides too wide, and those of manganese(II)'s compounds too narrow.", "Nothing tests how far the two crystals would react in time, or whether this interface could be grown. Other faces, endings or oxygen contents can give very different values."], "caution": "Some of these results are doubtful; see the notes after them.", "substrate": {"formula": "BaSe3", "space_group": "P-42_1m", "lattice_lengths_A": [7.308, 7.308, 4.229], "face": "(100)", "cells_in_the_ending": 1, "outer_planes_before_relaxing": "Se, BaSe at 1.4 Å, Se at 2.8 Å", "on_the_relaxed_bare_face": "each element's outermost atom lies at a depth of 0.0 Å for Se and 1.7 Å for Ba", "hse06_gap_eV": 1.86, "r2scan_rvv10_gap_without_spin_orbit_coupling_eV": 1.33, "spin_orbit_coupling_included": true, "bare_ionisation_energy_eV": 5.93, "bare_electron_affinity_eV": 4.07}, "film": {"formula": "MnTe", "space_group": "P6_3/mmc", "lattice_lengths_A": [4.113, 4.113, 6.571], "face": "(0001)", "cells_in_the_ending": 2, "outer_planes_before_relaxing": "Te, Mn₂ at 1.6 Å", "on_the_relaxed_bare_face": "each element's outermost atom lies at a depth of 0.0 Å for Te and 1.4 Å for Mn", "space_group_note": "The group is that without the spins. The cell was relaxed in a magnetic order of lower symmetry.", "note": "The lattice lengths are the unstrained crystal's, and the bare levels the strained film's.", "hse06_gap_eV": 1.07, "r2scan_rvv10_gap_without_spin_orbit_coupling_eV": 0.75, "spin_orbit_coupling_included": true, "bare_ionisation_energy_eV": 5.43, "bare_electron_affinity_eV": 4.37}, "fit": "2 cells of MnTe(0001) on 1 of BaSe₃(100), with [2-1-10] along [001], in 30.9 Å² and 56 atoms; the film is strained by +2.8% and +2.6% in the plane and −1.7% along its normal", "values": {"valence_offset_eV": 1.33, "conduction_offset_eV": 0.54, "work_of_separation_J_per_m2": 1.22, "shortest_distance_across_A": 2.61, "interface_dipole_eV": 0.83, "alignment": "staggered (type II), with the lower conduction edge in BaSe₃ and the higher valence edge in MnTe"}, "standard_errors": {}, "definitions": {"valence_offset_eV": "The film's valence edge less the substrate's.", "conduction_offset_eV": "The film's conduction edge less the substrate's.", "work_of_separation_J_per_m2": "The energy to part the interface into two relaxed slabs, with the film still strained.", "shortest_distance_across_A": "The shortest distance between an atom of the substrate and one of the film.", "interface_dipole_eV": "How far joining raises the film's levels against the substrate's, from where a common vacuum level puts them."}, "search": ["the learned potential PET-MAD, with D3's dispersion, relaxed 32 placings, and has a work of separation of 1.23 J/m² for this one", "BaSe₃ ends, before relaxing and in one cell of its face, in Se, BaSe at 1.4 Å, Se at 2.8 Å", "MnTe(0001) is made neutral by a partly filled outer plane, and ends, before relaxing and in 2 cells of its face, in Te, Mn₂ at 1.6 Å", "the potential has no spin, and was given Mg in place of Mn"], "other_endings": [], "bonding": "shortest distance across 2.61 Å (Mn–Se, the film's atom first); contacts within 1.17 times their covalent radii and 0.7 Å of both atoms' shortest: Mn–Se 9.7 per nm² at 2.61–2.72 Å, Te–Se 3.2 per nm² at 2.65 Å", "magnetism": ["bulk MnTe is antiferromagnetic, with 4.3 µB on Mn, which came lowest from 6 collinear starts in VASP's r²SCAN before it was relaxed, by 33 meV for each magnetic atom; longer and non-collinear orders weren't tried, and the real crystal's may differ", "in our DFT code's spheres, which differ from VASP's, its magnetic atoms nearest the interface have 4.3 to 4.4 µB on Mn, against 4.3 to 4.4 µB on Mn at the bare face; inside the slab they have 4.4 µB on Mn", "MnTe's cells are counted as magnetic ones, and its slab's moments needn't cancel", "MnTe's spin–orbit shifts are for one arbitrary direction of its spins", "with spins started as in the bulk, the joined cell has 10.0 µB, and its parts 10.0"], "moments_of_the_structures_atoms_bohr_magnetons": [0.0, -0.0, -0.0, 0.0, 0.0, -0.0, -0.0, 0.0, 0.0, 0.0, 0.0, 0.0, 0.0, 0.0, 0.0, 0.0, 0.0, 0.0, 0.0, 0.0, 0.0, 0.0, 0.0, 0.0, 0.01, 0.01, 0.03, 0.06, 0.0, 4.4, 4.48, -0.02, 0.03, -4.39, -4.47, 0.01, -0.0, 4.4, 4.41, -0.0, 0.0, -4.4, -4.4, -0.0, -0.0, 4.39, 4.4, 0.01, 0.0, -4.37, -4.38, -0.0, 0.01, 4.27, 4.39, 0.02], "structure": {"cell_A": [[4.229, 0.0, 0.0], [0.0, 7.308, 0.0], [0.0, 0.0, 64.0]], "symbols": "Se Ba Se Se Se Ba Se Se Se Ba Se Se Se Ba Se Se Se Ba Se Se Se Ba Se Se Se Ba Se Se Te Mn Mn Te Te Mn Mn Te Te Mn Mn Te Te Mn Mn Te Te Mn Mn Te Te Mn Mn Te Te Mn Mn Te", "substrate_atoms": 28, "positions_from_the_learned_potential_A": [[2.11, 2.01, 7.66], [0.02, 0.09, 9.36], [0.78, 3.45, 8.96], [2.08, 4.96, 10.35], [2.17, 1.46, 11.44], [0.02, 3.71, 12.75], [3.5, 0.04, 12.83], [2.17, 5.91, 14.18], [2.06, 2.26, 15.04], [0.0, 0.0, 16.43], [0.72, 3.65, 16.43], [2.06, 5.05, 17.83], [2.17, 1.4, 18.69], [0.0, 3.65, 20.09], [3.5, 0.0, 20.09], [2.17, 5.91, 21.49], [2.06, 2.26, 22.34], [0.0, 0.0, 23.74], [0.72, 3.65, 23.74], [2.06, 5.05, 25.14], [2.17, 1.4, 26.0], [4.23, 3.62, 27.39], [3.51, 7.28, 27.35], [2.17, 5.88, 28.8], [2.04, 2.23, 29.63], [0.01, 0.04, 30.88], [1.51, 4.0, 31.12], [2.2, 6.59, 33.26], [2.32, 3.91, 56.34], [2.32, 2.08, 54.36], [0.21, 4.92, 54.85], [2.31, 6.74, 53.19], [0.2, 3.02, 52.67], [2.31, 1.7, 51.14], [0.2, 5.59, 51.3], [0.2, 0.6, 49.49], [2.31, 4.25, 49.49], [2.31, 1.81, 47.88], [0.2, 5.47, 47.88], [2.31, 6.68, 46.27], [0.2, 3.03, 46.27], [2.31, 1.81, 44.65], [0.2, 5.47, 44.65], [0.2, 0.6, 43.04], [2.31, 4.25, 43.04], [2.31, 1.81, 41.42], [0.2, 5.47, 41.42], [2.31, 6.68, 39.81], [0.2, 3.03, 39.81], [2.29, 1.87, 38.08], [0.2, 5.42, 38.05], [0.13, 0.6, 36.43], [2.33, 4.23, 36.4], [2.2, 1.51, 34.64], [0.1, 5.56, 34.6], [0.27, 2.98, 33.19]], "relaxed_positions_A": [[2.11, 2.01, 7.66], [0.02, 0.09, 9.36], [0.78, 3.45, 8.96], [2.08, 4.96, 10.35], [2.17, 1.46, 11.44], [0.02, 3.71, 12.75], [3.5, 0.04, 12.83], [2.17, 5.91, 14.18], [2.06, 2.26, 15.04], [0.0, 0.0, 16.43], [0.72, 3.65, 16.43], [2.06, 5.05, 17.83], [2.17, 1.4, 18.69], [0.0, 3.65, 20.09], [3.5, 0.0, 20.09], [2.17, 5.91, 21.49], [2.06, 2.26, 22.34], [0.0, 0.0, 23.74], [0.72, 3.65, 23.74], [2.06, 5.05, 25.14], [2.17, 1.4, 26.0], [4.22, 3.61, 27.43], [3.51, 7.28, 27.35], [2.15, 5.9, 28.81], [2.03, 2.24, 29.66], [0.01, 0.05, 30.94], [1.56, 4.01, 31.18], [2.2, 6.58, 33.34], [2.3, 3.95, 56.12], [2.3, 2.11, 54.13], [0.19, 4.96, 54.63], [2.29, 6.77, 52.97], [0.18, 3.05, 52.44], [2.29, 1.73, 50.92], [0.18, 5.63, 51.08], [0.18, 0.63, 49.27], [2.29, 4.28, 49.27], [2.29, 1.85, 47.66], [0.18, 5.5, 47.66], [2.29, 6.72, 46.04], [0.18, 3.07, 46.04], [2.29, 1.85, 44.43], [0.18, 5.5, 44.43], [0.18, 0.63, 42.81], [2.29, 4.28, 42.81], [2.29, 1.85, 41.2], [0.18, 5.5, 41.2], [2.29, 6.72, 39.58], [0.18, 3.07, 39.58], [2.28, 1.89, 37.98], [0.18, 5.45, 37.95], [0.12, 0.64, 36.35], [2.32, 4.26, 36.38], [2.22, 1.52, 34.67], [0.11, 5.52, 34.64], [0.29, 2.94, 33.24]], "largest_force_eV_per_A": 0.044}, "notes_on_the_results": {"warnings": ["MnTe's bare levels, and so the dipole, are those of its partly filled plane, and may be far from a real surface's. So may the line-up, where the crystals hardly bond.", "The joined cell has rearranged, moving an atom of Se in BaSe₃ by 1.8 Å, and another search could end elsewhere.", "The crystals have begun to react or mix, and the values include that. These atoms have lost at least half of their shortest bonds to their own crystal, and are bonded to the other: 1 Se of BaSe₃ (from Se to Mn)."]}, "run_times": ["structure search with the learned potential PET-MAD and D3 (56 atoms): 96 s on 16 vCPUs (Intel Xeon).", "r²SCAN+rVV10 potentials and edges of a bulk crystal in our DFT code, 2 runs (4 to 8 atoms): 6 s each on 16 vCPUs (AMD EPYC).", "HSE06 band edges of a bulk crystal in our DFT code, 2 runs (4 to 8 atoms): 14 to 23 s each on 16 vCPUs (AMD EPYC).", "r²SCAN+rVV10 relaxation of a slab in our DFT code, 3 runs (28 to 56 atoms): 66 to 390 s each on 16 vCPUs (Intel Xeon).", "r²SCAN+rVV10 single point of a slab in our DFT code, 3 runs (28 to 56 atoms): 23 to 423 s each on 16 vCPUs (AMD EPYC, Intel Xeon)."]}